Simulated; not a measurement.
{"formula": "Mo3Mn3Si2", "space_group": "R32", "property": "Bader charges", "method": {"name": "r²SCAN, with Bader's analysis of the density", "program": "our DFT code", "known_error": "In our tests on over 100 crystals, our DFT code's and VASP's mean charges of an element differed by 0.01 e in the median, and by about 0.3 e at most, in perchlorates, where our DFT code's match a calculation with all the electrons."}, "notes": ["A Bader charge is not an oxidation state: in a salt it's usually smaller, and in an alloy it also counts how the atoms share the space.", "Our own script averages the atoms' charges, and gives any maximum of the density on a bond between two like atoms of a non-metal or metalloid to those atoms.", "Electrons between the atoms, as in an electride, count as an atom's unless the density has a maximum there.", "The remaining notes are on the crystal's structure and ground state.", "r²SCAN can give a metal moments that are too large, or that the real one lacks, and can choose the wrong order."], "caution": "The crystal's structure or ground state is in some doubt; see the notes after the results.", "structure": {"cell": {"a": 6.698, "c": 8.309}, "sites": [["Mo", "9d", 0.7522, 0, 0], ["Mn", "9e", 0.2509, 0, 0.5], ["Si", "6c", 0, 0, 0.2563]], "relaxed_in": "r²SCAN", "starting_structure": "a guess, made by putting other elements into another crystal's structure, and relaxing or resizing it with learned potentials"}, "values": {"mean_charges_e": {"Mo": 0.12, "Mn": 0.32, "Si": -0.66}, "mean_basin_volumes_Å3": {"Mo": 14.9, "Mn": 11.1, "Si": 14.8}}, "ground_state": {"method": "r²SCAN", "program": "our DFT code", "energy_above_hull_meV_per_atom": 140, "magnetic_order": "antiferromagnetic"}, "notes_on_the_results": {"notes": ["The remaining notes are on the crystal's structure and ground state.", "In its magnetic order, a distortion strains the crystal by up to 0.7% and shifts atoms by up to 0.03 Å, which is averaged out in the structure that is given."]}, "run_times": {"this_property": ["Our DFT code, r²SCAN single point with Bader charges (16 atoms, 432 k-points, spin-polarised): 72 s on 16 vCPUs (AMD EPYC)."]}}